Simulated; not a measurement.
{"formula": "FrAuI3", "space_group": "I4/mmm", "property": "Bader charges", "method": {"name": "r²SCAN+rVV10, with Bader's analysis of the density", "program": "our DFT code", "known_error": "In our tests on over 100 crystals, our DFT code's and VASP's mean charges of an element differed by 0.01 e in the median, and by about 0.3 e at most, in perchlorates, where our DFT code's match a calculation with all the electrons."}, "notes": ["Sites are numbered by element in the order of the structure's list, and are given only where an element's atoms differ by 0.05 e or more.", "A Bader charge is not an oxidation state: in a salt it's usually smaller, and in an alloy it also counts how the atoms share the space.", "Our own script averages the atoms' charges, and gives any maximum of the density on a bond between two like atoms of a non-metal or metalloid to those atoms.", "The values leave out spin–orbit coupling.", "The remaining notes are on the crystal's structure and ground state.", "Nearly all the compounds of Fr from which the hull is built are copies of like elements' compounds, so a missing competing phase is likelier than usual."], "caution": "The crystal's structure or ground state is in some doubt; see the notes after the results.", "structure": {"cell": {"a": 8.248, "c": 12.048}, "sites": [["Fr", "4d", 0, 0.5, 0.25], ["Au", "2a", 0, 0, 0], ["Au", "2b", 0, 0, 0.5], ["I", "4e", 0, 0, 0.2171], ["I", "8h", 0.2698, 0.2698, 0]], "relaxed_in": "r²SCAN+rVV10", "starting_structure": "a guess, made by putting other elements into another crystal's structure, with its cell estimated from like compounds, by learned potentials and a fit to DFT's volumes"}, "values": {"mean_charges_e": {"Fr": 0.85, "Au": 0.06, "I": -0.3}, "charges_of_unlike_sites_e": {"Au1": 0.02, "Au2": 0.09, "I1": -0.35, "I2": -0.28}, "mean_basin_volumes_Å3": {"Fr": 45.5, "Au": 23.3, "I": 45.4}}, "ground_state": {"method": "r²SCAN+rVV10", "program": "our DFT code", "energy_above_hull_meV_per_atom": 0, "magnetic_order": "none"}, "notes_on_the_results": {"notes": ["The remaining notes are on the crystal's structure and ground state.", "In our tests on compounds of Rh, Ir, Pd, Pt or Au with oxygen or a halogen, so narrow a gap in r²SCAN+rVV10 was typically 45 to 65% narrower than HSE06's, which may itself be too wide."]}, "run_times": {"this_property": ["Our DFT code, r²SCAN+rVV10 single point with Bader charges (10 atoms, 5×5×5 k-mesh): 56 s on 4 vCPUs (Intel Xeon)."]}}